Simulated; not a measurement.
{"material": "amorphous Si₁₀Ge₆S₈₄", "family": "chalcogenide glasses", "design": {"Ge": 6, "As": 0, "Sb": 0, "Si": 10, "Ga": 0, "chalcogens": {"S": 100}}, "nominal_atomic_percent": {"Si": 10, "Ge": 6, "S": 84.0}, "method": "One small cell of this glass, which a learned potential quenched from the melt. r²SCAN-D3 in the DFT code relaxed the atoms without spin, in a cell whose volume the potential had set, and HSE06 was run on the result. A gap lies between a cell's highest filled and lowest empty levels at Γ. The gap without tail states leaves about four orbitals per hundred atoms out of each band. The formation energy is from the elements' crystals, with no correction. The quench is many orders of magnitude faster than any real melt's, and the glass has no hydrogen or pores, so a deposited film may be denser or lighter. This composition may crystallise or unmix when it is really melted. In tests r²SCAN-D3 lowered the potential's resting cells by 20 to 75 meV/atom, so the potential's structures are approximate.", "check_against_measurements": "None of these values has been checked against measurements.", "atoms_in_the_cell": {"Ge": 5, "S": 68, "Si": 8}, "shows_crystalline_order": false, "formation_energy_ev_per_atom": -0.197, "r2scan_gap_ev": 2.2, "r2scan_gap_without_tail_states_ev": 2.57, "hse06_gap_ev": 3.006, "hse06_gap_without_tail_states_ev": 3.373, "relaxation": {"converged": true, "steps": 25, "energy_change_ev": -2.541, "largest_force_left_ev_per_angstrom": 0.058}, "structure_from_the_learned_potential": {"cubic_cell_side_angstrom": 13.303, "positions_angstrom": {"Ge": [[2.682, 4.139, 5.391], [1.005, 12.323, 10.548], [1.432, 3.875, 8.415], [7.938, 7.288, 6.059], [10.411, 1.797, 5.524]], "S": [[7.464, 5.123, 5.943], [1.05, 7.325, 0.898], [9.817, 9.856, 9.622], [1.467, 0.956, 11.556], [0.166, 4.607, 11.934], [2.277, 2.52, 6.877], [1.572, 7.755, 2.839], [12.792, 3.008, 9.125], [12.515, 3.575, 0.088], [1.725, 11.268, 5.493], [10.403, 3.695, 4.354], [2.144, 10.685, 11.523], [7.189, 8.259, 7.949], [3.191, 8.998, 2.691], [4.0, 2.47, 3.016], [2.497, 3.548, 2.126], [2.657, 7.343, 10.994], [5.063, 5.753, 1.014], [5.407, 4.701, 12.607], [0.054, 1.094, 4.336], [5.852, 2.763, 13.185], [13.036, 12.678, 3.259], [12.365, 10.6, 7.53], [9.833, 11.943, 5.791], [9.364, 2.598, 7.315], [7.965, 7.11, 9.444], [8.282, 5.11, 1.058], [2.376, 10.625, 1.701], [12.228, 4.612, 10.289], [8.153, 10.777, 6.052], [9.059, 3.005, 11.819], [5.724, 11.563, 10.426], [1.621, 12.831, 8.484], [12.903, 8.51, 10.284], [11.197, 6.559, 0.199], [9.296, 0.151, 4.489], [9.847, 7.78, 9.876], [1.27, 4.202, 3.629], [13.203, 11.081, 4.522], [10.153, 1.249, 12.035], [3.737, 13.151, 0.236], [9.889, 9.393, 3.153], [2.355, 9.389, 8.224], [6.789, 8.227, 4.39], [3.998, 6.964, 9.451], [7.136, 8.425, 0.325], [12.392, 0.968, 6.152], [2.592, 6.17, 6.327], [10.7, 5.891, 7.055], [12.113, 12.008, 10.768], [7.16, 12.839, 12.986], [4.695, 3.672, 4.547], [10.403, 12.134, 1.015], [5.877, 9.564, 10.914], [4.386, 4.968, 9.364], [8.6, 1.746, 1.785], [5.511, 9.498, 12.946], [1.725, 0.333, 0.193], [0.954, 5.901, 7.559], [6.628, 5.274, 2.267], [7.286, 11.228, 2.591], [7.49, 12.392, 10.977], [8.781, 9.544, 13.054], [10.153, 7.526, 5.889], [2.831, 3.93, 10.186], [3.884, 12.026, 1.946], [12.439, 8.088, 0.765], [11.691, 4.982, 1.382]], "Si": [[1.644, 9.086, 10.208], [8.042, 9.906, 4.085], [9.073, 0.301, 0.308], [9.048, 10.591, 1.597], [7.914, 3.137, 0.341], [9.452, 4.384, 6.152], [11.926, 10.253, 9.578], [1.145, 10.99, 7.545]]}}, "structure_relaxed_by_dft": {"cubic_cell_side_angstrom": 13.303, "positions_angstrom": {"Ge": [[2.453, 4.13, 5.368], [1.369, 12.217, 10.339], [1.164, 4.091, 8.497], [7.835, 7.137, 6.168], [10.209, 1.643, 5.846]], "S": [[7.249, 4.998, 6.255], [1.219, 7.611, 0.4], [10.123, 9.845, 10.095], [2.17, 0.891, 11.009], [0.06, 4.071, 12.59], [1.986, 2.673, 6.999], [2.269, 7.762, 2.178], [12.518, 3.423, 9.419], [11.822, 3.769, 0.612], [1.671, 10.407, 5.333], [10.162, 3.507, 4.632], [2.483, 10.623, 11.401], [7.146, 8.234, 7.979], [3.511, 9.337, 1.938], [3.884, 2.789, 2.799], [2.346, 3.945, 2.134], [3.127, 7.345, 11.167], [5.39, 5.83, 1.356], [5.395, 5.121, 12.787], [0.059, 0.533, 5.131], [5.792, 3.065, 12.879], [12.803, 12.418, 3.806], [12.444, 10.185, 7.644], [9.966, 11.744, 5.244], [9.071, 2.431, 7.611], [8.103, 7.324, 9.594], [8.465, 5.237, 0.229], [2.054, 10.89, 1.934], [12.457, 4.871, 10.9], [8.343, 10.68, 5.933], [8.948, 2.64, 11.349], [5.808, 11.818, 10.147], [1.817, 12.456, 8.164], [13.201, 8.42, 10.565], [11.31, 6.978, 0.498], [9.249, 0.2, 4.467], [10.049, 7.791, 9.55], [1.004, 3.69, 3.696], [13.081, 10.493, 4.566], [10.274, 1.133, 11.922], [3.707, 0.125, 0.49], [9.664, 9.176, 2.973], [2.532, 9.028, 8.209], [6.637, 8.087, 4.524], [4.45, 6.912, 9.678], [6.946, 8.486, 13.2], [12.06, 0.776, 6.734], [2.49, 6.163, 6.281], [10.478, 5.676, 7.304], [12.494, 11.987, 10.743], [7.121, 13.134, 12.733], [4.488, 3.888, 4.451], [10.217, 12.168, 1.182], [5.801, 9.796, 10.491], [4.341, 4.741, 9.545], [8.567, 1.945, 1.502], [5.4, 9.622, 12.535], [1.97, 1.049, 13.018], [0.756, 6.002, 7.392], [7.453, 5.478, 1.977], [7.032, 11.057, 2.624], [7.582, 12.58, 10.74], [8.614, 9.693, 12.972], [10.065, 7.098, 5.848], [2.575, 4.186, 10.278], [3.051, 12.613, 2.253], [12.678, 8.404, 0.956], [11.75, 5.43, 1.831]], "Si": [[1.95, 8.905, 10.249], [7.912, 9.73, 4.061], [9.047, 0.342, 0.182], [8.829, 10.565, 1.58], [7.932, 3.188, 13.18], [9.216, 4.19, 6.427], [12.19, 10.124, 9.761], [1.225, 10.538, 7.448]]}}, "run_times": ["a learned potential's quench at 0.5 K/ps in LAMMPS, 4 melts to a run, 4 runs (400 atoms): 6,752 to 7,131 s each on 4 vCPUs (AMD EPYC).", "a learned potential's quench of 6 small cells in LAMMPS (80 atoms): 344 s on 4 vCPUs (AMD EPYC).", "r²SCAN-D3 relaxation, 6 runs (78 to 81 atoms): 97 to 330 s each on 16 vCPUs (AMD EPYC, Intel Xeon).", "r²SCAN-D3 single point, 6 runs (78 to 81 atoms): 6 to 10 s each on 16 vCPUs (AMD EPYC, Intel Xeon).", "HSE06 single point, 6 runs (78 to 81 atoms): 15 to 44 s each on 16 vCPUs (AMD EPYC, Intel Xeon)."]}